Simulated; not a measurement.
{"formula": "KBa4(BO3)3", "space_group": "Ama2", "property": "band gap", "method": {"name": "HSE06, without phonons or spin–orbit coupling, but for the values that name the coupling", "program": "dft", "known_error": "In our tests on crystals other than halides to which it gave 4 to 6 eV, HSE06 missed 14 measured band gaps by 0.4 eV on average, nearly always too narrow, and 28 edges of absorption by as much, either way."}, "structure": {"cell": {"a": 11.514, "b": 12.566, "c": 7.387}, "sites": [["K", "4b", 0.25, 0.075, -0.0062], ["Ba", "4a", 0, 0, 0.4097], ["Ba", "4b", 0.25, 0.3626, 0.1906], ["Ba", "8c", 0.0324, 0.2839, 0.5602], ["B", "4a", 0, 0, 0.8409], ["B", "4b", 0.25, 0.1275, 0.3762], ["B", "4b", 0.25, 0.3321, 0.7796], ["O", "4a", 0, 0, 0.0278], ["O", "4b", 0.25, 0.0513, 0.5079], ["O", "4b", 0.25, 0.3584, 0.5983], ["O", "8c", 0.0243, 0.4069, 0.2467], ["O", "8c", 0.1464, 0.1669, 0.3011], ["O", "8c", 0.1461, 0.3162, 0.873]], "relaxed_in": "r²SCAN", "starting_structure": "a guess, made by putting other elements into another crystal's structure, and relaxing or resizing it with learned potentials"}, "values": {"band_gap_eV": 5.47, "gap_type": "direct", "valence_top_at": "Γ", "conduction_bottom_at": "Γ", "least_direct_gap_eV": 5.47, "band_gap_with_spin_orbit_eV": 5.47}, "ground_state": {"method": "r²SCAN", "program": "dft", "energy_above_hull_meV_per_atom": 0, "band_gap_eV": 4.47, "magnetic_order": "none"}, "notes_on_the_results": {"notes": ["Spin–orbit coupling doesn't change the gap in r²SCAN on this structure, and so is taken not to change HSE06's."]}, "run_times": {"this_property": ["HSE06 single point with band energies (34 atoms, 16 k-points, bands at 4 k-points): 1.9 min on 16 vCPUs (Intel Xeon).", "r²SCAN+SOC single point with band energies (34 atoms, 18 k-points, with a search for the band edges over many further k-points): 4.0 min on 16 vCPUs (Intel Xeon).", "Together these used 94 vCPU-minutes.", "Of these, the runs added for a study of the band edges with spin–orbit coupling (methods run: r²SCAN+SOC) used 64 vCPU-minutes.", "A calculation may also rest on runs that weren't added for it."]}}